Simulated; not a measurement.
{"formula": "K3ScP2", "space_group": "Ibam", "property": "band gap", "method": {"name": "HSE06, without phonons or spin–orbit coupling, but for the values that name the coupling", "program": "dft", "known_error": "In our tests on 150 semiconductors to which it gave 1 to 4 eV, HSE06 missed the measured gap by 0.3 eV on average, and was up to about 1 eV too narrow in ionic ones."}, "structure": {"cell": {"a": 7.683, "b": 14.488, "c": 6.727}, "sites": [["K", "4a", 0, 0, 0.25], ["K", "8j", 0.2097, 0.3115, 0], ["Sc", "4b", 0.5, 0, 0.25], ["P", "8j", 0.1855, 0.5944, 0]], "relaxed_in": "r²SCAN+rVV10", "starting_structure": "a guess, made by putting other elements into another crystal's structure, and relaxing or resizing it with learned potentials"}, "values": {"band_gap_eV": 1.86, "gap_type": "direct", "valence_top_at": "Γ", "conduction_bottom_at": "Γ", "least_direct_gap_eV": 1.86, "band_gap_with_spin_orbit_eV": 1.86}, "ground_state": {"method": "r²SCAN+rVV10", "program": "dft", "energy_above_hull_meV_per_atom": 0, "band_gap_eV": 1.5, "magnetic_order": "none"}, "notes_on_the_results": {"notes": ["Spin–orbit coupling doesn't change the gap in r²SCAN on this structure, and so is taken not to change HSE06's."]}, "run_times": {"this_property": ["HSE06 single point with band energies (12 atoms, 48 k-points, bands at 3 k-points): 17 s on 16 vCPUs (AMD EPYC).", "r²SCAN single point, 2 runs (12 atoms): 8 s (32 k-points) and 12 s (120 k-points) on 4 vCPUs (Intel Xeon).", "r²SCAN single point with band energies (12 atoms, 32 k-points, bands at 60 k-points): 8 s on 16 vCPUs (Intel Xeon).", "r²SCAN single point with band energies (12 atoms, 32 k-points, bands at 16 k-points): 9 s on 4 vCPUs (Intel Xeon).", "r²SCAN+SOC single point with band energies (12 atoms, 32 k-points, with a search for the band edges over many further k-points): 15 s on 16 vCPUs (AMD EPYC).", "Together these used 13 vCPU-minutes.", "Of these, the runs added for a study of the band edges with spin–orbit coupling (methods run: r²SCAN, r²SCAN+SOC) used 8.1 vCPU-minutes.", "A calculation may also rest on runs that weren't added for it."]}}